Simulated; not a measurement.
{"material": "P6₃/mmc LaSeF(10-10) on Fm-3m CdF₂(110)", "family": "junctions of semiconductors and insulators", "design": {"substrate": "CdF2", "film": "LaSeF", "fit": 1}, "method": "One abrupt interface between two stoichiometric slabs in vacuum, at 0 K, with the film strained to the substrate. Indices are on the axes of each space group's standard setting. Each crystal was relaxed beforehand in r²SCAN+rVV10 in VASP. The learned potential PET-MAD ranked its faces and endings, and with D3 chose the arrangement, and but for magnetic metals and some other magnets set the film's thinning and inner displacements and each slab's far face, which DFT holds as they are. r²SCAN+rVV10 in our DFT code (PAW, 480 eV, dipole correction) relaxed up to 6 Å on each side of the interface, and the same atoms of each slab alone, for up to three pairs of endings. The values are those of the pair with the highest work of separation less the cost of its two cuts, which is the potential's less what the bare slabs gain in DFT. Band edges are those of the unstrained bulk crystals in HSE06, plus any spin–orbit shift from r²SCAN in VASP, lined up by the atoms' potentials in each slab's middle, and followed to the interface along any field there.", "check_against_measurements": {"summary": "The valence offsets were compared with published measurements on 103 pairs, whatever face was measured, and the conduction offsets on 40, many of them derived from measured gaps. They were 0.91 and 0.93 eV off (root mean square). Half of the valence offsets were within 0.38 eV, but 19 missed by over 1 eV, and the worst by 3.9 eV. Sorted afterwards, those with a face that is said to be made neutral by a partly filled plane, or with a warning of a field, did no better than predicting no change, and those with a gap of over 6 eV were about 1.2 eV off. The work and the dipole are unchecked. About a fifth of the library was added after this comparison: most of its magnets, ordered alloys and semimetals, every crystal of over 24 atoms, and those with Pr, Nd or a noble gas.", "properties": {"valence offset": {"bar": "missed, with a mean error in a change of 0.92 eV, against a bar of 0.35 and 1.76 for predicting no change", "least_change_taken_as_resolved": "0.95 eV"}, "conduction offset": {"bar": "missed, with a mean error in a change of 0.70 eV, against a bar of 0.35 and 1.42 for predicting no change", "least_change_taken_as_resolved": "0.95 eV"}}}, "known_limit": "Our DFT code often warns that a k-mesh, which is shifted off Γ, lacks the crystal's symmetry. For 107 bulk crystals with that warning, the HSE06 gaps were within 0.1 eV of VASP's. Its effect on the slabs is untested.", "warnings": ["Nothing tests how far the two crystals would react in time, or whether this interface could be grown. Other faces, endings or oxygen contents can give very different values."], "caution": "Some of these results are doubtful; see the notes after them.", "substrate": {"formula": "CdF2", "space_group": "Fm-3m", "lattice_lengths_A": [5.378, 5.378, 5.378], "face": "(110)", "cells_in_the_ending": 1, "outer_planes_before_relaxing": "CdF₂, CdF₂ at 1.9 Å", "on_the_relaxed_bare_face": "each element's outermost atom lies at a depth of 0.0 Å for F and 0.2 Å for Cd", "hse06_gap_eV": 5.22, "r2scan_rvv10_gap_without_spin_orbit_coupling_eV": 3.74, "spin_orbit_coupling_included": true, "bare_ionisation_energy_eV": 8.98, "bare_electron_affinity_eV": 3.76}, "film": {"formula": "LaSeF", "space_group": "P6_3/mmc", "lattice_lengths_A": [4.205, 4.205, 8.193], "face": "(10-10)", "cells_in_the_ending": 1, "outer_planes_before_relaxing": "F, La at 1.2 Å, Se₂ at 2.4 Å", "on_the_relaxed_bare_face": "each element's outermost atom lies at a depth of 0.0 Å for F, 1.2 Å for La and 2.4 Å for Se", "note": "The lattice lengths are the unstrained crystal's, and the bare levels the strained film's.", "hse06_gap_eV": 2.45, "r2scan_rvv10_gap_without_spin_orbit_coupling_eV": 2.08, "spin_orbit_coupling_included": true, "bare_ionisation_energy_eV": 5.47, "bare_electron_affinity_eV": 3.02}, "fit": "3 cells of LaSeF(10-10) on 5 of CdF₂(110), with [1-21-3] along [1-11], in 102.3 Å² and 240 atoms; the film is strained by +1.9% and −2.9% in the plane and +0.5% along its normal", "values": {"valence_offset_eV": 4.48, "conduction_offset_eV": 1.7, "work_of_separation_J_per_m2": 0.75, "shortest_distance_across_A": 2.12, "interface_dipole_eV": 0.97, "alignment": "staggered (type II), with the lower conduction edge in CdF₂ and the higher valence edge in LaSeF"}, "standard_errors": {}, "definitions": {"valence_offset_eV": "The film's valence edge less the substrate's.", "conduction_offset_eV": "The film's conduction edge less the substrate's.", "work_of_separation_J_per_m2": "The energy to part the interface into two relaxed slabs, with the film still strained.", "shortest_distance_across_A": "The shortest distance between an atom of the substrate and one of the film.", "interface_dipole_eV": "How far joining raises the film's levels against the substrate's, from where a common vacuum level puts them."}, "search": ["the learned potential PET-MAD, with D3's dispersion, relaxed 32 placings, and has a work of separation of 1.05 J/m² for this one", "CdF₂ ends, before relaxing and in one cell of its face, in CdF₂, CdF₂ at 1.9 Å", "LaSeF ends, before relaxing and in one cell of its face, in F, La at 1.2 Å, Se₂ at 2.4 Å"], "other_endings": [], "bonding": "shortest distance across 2.12 Å (F–Cd, the film's atom first); contacts within 1.17 times their covalent radii and 0.7 Å of both atoms' shortest: F–Cd 2.9 per nm² at 2.12–2.30 Å, La–F 5.9 per nm² at 2.42–2.65 Å, Se–Cd 1.0 per nm² at 2.90 Å", "structure": {"cell_A": [[-7.606, 5.378, 0.0], [-3.803, -10.757, 0.0], [0.0, 0.0, 51.2]], "symbols": "Cd F F Cd F F Cd F F Cd F F Cd F F Cd F F Cd F F Cd F F Cd F F Cd F F Cd F F Cd F F Cd F F Cd F F Cd F F Cd F F Cd F F Cd F F Cd F F Cd F F Cd F F Cd F F Cd F F Cd F F Cd F F Cd F F Cd F F Cd F F Cd F F Cd F F Cd F F Cd F F Cd F F Cd F F Cd F F Cd F F Cd F F Cd F F Cd F F Cd F F Cd F F Cd F F Cd F F Cd F F Cd F F Cd F F Cd F F Cd F F Cd F F Cd F F F La Se Se La F La F Se Se La F La F Se Se La F La F Se Se La F La F Se Se La F F La Se Se La F La F Se Se La F La F Se Se La F La F Se Se La F La F Se Se La F F La Se Se La F La F Se Se La F La F Se Se La F La F Se Se La F La F Se Se La F", "substrate_atoms": 150, "positions_from_the_learned_potential_A": [[-5.7, -2.69, 6.9], [-7.61, -1.41, 6.7], [-7.6, -3.96, 6.71], [-7.61, -5.38, 8.55], [-5.7, -4.06, 8.68], [-5.71, -1.32, 8.69], [-5.71, -2.69, 10.57], [-7.61, -1.34, 10.53], [-7.61, -4.04, 10.53], [-7.61, -0.0, 12.43], [-5.7, -4.03, 12.43], [-5.7, -1.34, 12.43], [-5.7, -2.69, 14.34], [-7.61, -1.34, 14.34], [-7.61, -4.03, 14.34], [-7.61, -5.38, 16.24], [-5.7, -4.03, 16.24], [-5.7, -1.34, 16.24], [-5.7, -2.69, 18.14], [-7.61, -1.34, 18.14], [-7.61, -4.03, 18.14], [-7.6, -5.39, 20.0], [-5.77, -4.02, 20.03], [-5.74, -1.28, 20.02], [-5.76, -2.56, 21.8], [-7.69, -1.32, 22.01], [-7.5, -4.0, 22.14], [-8.04, -5.36, 23.91], [-6.15, -4.64, 24.73], [-5.43, -1.53, 23.79], [-5.7, 2.69, 6.9], [-7.61, 3.96, 6.7], [-7.6, 1.42, 6.71], [-7.61, -0.0, 8.55], [-5.7, 1.32, 8.68], [-9.51, -6.7, 8.69], [-5.71, 2.69, 10.57], [-7.61, 4.03, 10.53], [-7.61, 1.34, 10.53], [-7.61, 5.38, 12.43], [-5.7, 1.34, 12.43], [-9.51, -6.72, 12.43], [-5.7, 2.69, 14.34], [-7.61, 4.03, 14.34], [-7.61, 1.34, 14.34], [-7.61, 0.0, 16.24], [-5.7, 1.34, 16.24], [-5.7, 4.03, 16.24], [-5.7, 2.69, 18.14], [-7.61, 4.03, 18.14], [-7.61, 1.34, 18.14], [-7.63, 0.02, 19.98], [-5.74, 1.35, 20.07], [-9.48, -6.71, 20.04], [-5.71, 2.71, 21.9], [-7.56, 4.03, 21.91], [-7.5, 1.36, 22.16], [-7.09, -0.08, 23.82], [-5.25, 1.22, 24.28], [-6.13, 4.02, 24.23], [-1.9, -2.69, 6.9], [-3.81, -1.41, 6.7], [-3.8, -3.96, 6.71], [-3.8, -5.38, 8.55], [-1.9, -4.06, 8.68], [-1.9, -1.32, 8.69], [-1.9, -2.69, 10.57], [-3.8, -1.34, 10.53], [-3.8, -4.04, 10.53], [-3.8, -0.0, 12.43], [-1.9, -4.03, 12.43], [-1.9, -1.34, 12.43], [-1.9, -2.69, 14.34], [-3.8, -1.34, 14.34], [-3.8, -4.03, 14.34], [-3.8, -5.38, 16.24], [-1.9, -4.03, 16.24], [-1.9, -1.34, 16.24], [-1.9, -2.69, 18.14], [-3.8, -1.34, 18.14], [-3.8, -4.03, 18.14], [-3.79, -5.39, 19.96], [-1.86, -4.05, 20.17], [-1.86, -1.37, 20.05], [-1.86, -2.71, 22.02], [-3.73, -1.31, 21.83], [-3.93, -3.88, 21.76], [-4.27, -5.12, 23.45], [-2.44, -3.99, 23.97], [-1.84, -1.39, 23.88], [-5.7, -8.07, 6.9], [-7.61, -6.79, 6.7], [-3.8, 1.42, 6.71], [-3.8, -0.0, 8.55], [-1.9, 1.32, 8.68], [-5.71, -6.7, 8.69], [-5.71, -8.07, 10.57], [-7.61, -6.72, 10.53], [-3.8, 1.34, 10.53], [-7.61, -5.38, 12.43], [-1.9, 1.34, 12.43], [-5.7, -6.72, 12.43], [-5.7, -8.07, 14.34], [-7.61, -6.72, 14.34], [-3.8, 1.34, 14.34], [-3.8, 0.0, 16.24], [-5.7, -9.41, 16.24], [-5.7, -6.72, 16.24], [-5.7, -8.07, 18.14], [-7.61, -6.72, 18.14], [-3.8, 1.34, 18.14], [-3.78, 0.02, 19.96], [-1.93, 1.37, 20.05], [-5.72, -6.7, 20.19], [-5.76, -8.1, 21.98], [-7.74, -6.68, 22.11], [-3.86, 1.38, 21.96], [-3.61, -0.12, 23.72], [-1.91, 1.27, 23.93], [-5.47, -6.92, 23.83], [-9.51, -2.69, 6.9], [-3.81, -6.79, 6.7], [-3.8, -9.34, 6.71], [-0.0, -0.0, 8.55], [-9.51, -4.06, 8.68], [-9.51, -1.32, 8.69], [-9.51, -2.69, 10.57], [-3.8, -6.72, 10.53], [-3.8, -9.41, 10.53], [-3.8, -5.38, 12.43], [-9.51, -4.03, 12.43], [-9.51, -1.34, 12.43], [-9.51, -2.69, 14.34], [-3.8, -6.72, 14.34], [-3.8, -9.41, 14.34], [0.0, 0.0, 16.24], [-9.51, -4.03, 16.24], [-9.51, -1.34, 16.24], [-9.51, -2.69, 18.14], [-3.8, -6.72, 18.14], [-3.8, -9.41, 18.14], [-0.01, -0.0, 19.97], [-9.46, -4.06, 20.11], [-9.48, -1.37, 20.03], [-9.5, -2.72, 21.92], [-3.61, -6.64, 21.95], [-3.86, -9.37, 21.85], [-0.14, 0.05, 23.71], [-9.73, -3.98, 23.83], [-8.69, -0.96, 24.89], [-1.86, -0.17, 44.5], [-3.76, -10.03, 43.28], [-0.92, -2.0, 42.12], [-2.78, 1.67, 42.12], [-5.66, -6.44, 40.9], [-3.75, -10.02, 40.91], [-9.46, -3.75, 39.7], [-3.76, -5.54, 39.67], [-6.6, 4.31, 38.46], [-4.71, -8.23, 38.46], [-7.56, -7.34, 37.25], [-1.85, -0.17, 37.25], [-3.76, -10.03, 36.03], [-5.66, -6.44, 36.03], [-0.9, -1.96, 34.81], [-2.8, 1.63, 34.81], [-5.66, -6.44, 33.59], [-3.76, -10.03, 33.59], [-9.46, -3.75, 32.37], [-3.76, -5.54, 32.37], [-6.62, 4.31, 31.19], [-4.71, -8.24, 31.19], [-7.58, -7.34, 29.89], [-1.87, -0.15, 29.97], [-3.75, -10.02, 28.73], [-5.7, -6.45, 28.75], [-8.52, -5.44, 27.44], [-2.81, -7.42, 27.72], [-5.7, -6.54, 26.31], [-3.68, -5.89, 25.39], [-5.67, -1.96, 44.5], [-3.76, -1.07, 43.28], [-4.73, -3.8, 42.12], [-6.58, -0.12, 42.12], [-5.66, 2.52, 40.9], [-3.75, -1.06, 40.91], [-1.85, -0.16, 39.7], [-7.56, -7.34, 39.67], [-2.8, -2.86, 38.46], [-4.71, 0.73, 38.46], [-7.56, 1.63, 37.25], [-5.66, -1.96, 37.25], [-3.76, -1.06, 36.03], [-5.66, 2.52, 36.03], [-4.71, -3.75, 34.81], [-6.61, -0.17, 34.81], [-5.66, 2.52, 33.59], [-3.76, -1.06, 33.59], [-1.85, -0.17, 32.37], [-7.56, -7.34, 32.37], [-2.8, -2.84, 31.2], [-4.71, 0.74, 31.18], [-7.55, 1.63, 29.88], [-5.67, -1.94, 29.97], [-3.76, -1.08, 28.68], [-5.67, 2.58, 28.72], [-0.89, -1.84, 27.5], [-2.86, 1.54, 27.48], [-5.73, 2.6, 26.23], [-7.61, -7.28, 25.11], [-9.47, -3.75, 44.5], [-7.56, -2.86, 43.28], [-8.53, -5.59, 42.12], [-2.78, -7.29, 42.12], [-1.86, -4.65, 40.9], [-7.56, -2.85, 40.91], [-5.65, -1.96, 39.7], [-7.56, 1.63, 39.67], [-6.6, -4.65, 38.46], [-8.51, -1.06, 38.46], [-3.76, -5.54, 37.25], [-9.46, -3.75, 37.25], [-7.56, -2.85, 36.03], [-1.85, -4.65, 36.03], [-8.51, -5.54, 34.81], [-2.8, -7.34, 34.81], [-1.85, -4.65, 33.59], [-7.56, -2.85, 33.59], [-5.66, -1.96, 32.37], [-7.56, 1.63, 32.37], [-6.61, -4.65, 31.19], [-8.5, -1.07, 31.18], [-3.76, -5.54, 29.89], [-9.4, -3.83, 30.0], [-7.56, -2.84, 28.66], [-1.83, -4.61, 28.76], [-4.68, -3.71, 27.55], [-6.58, -0.19, 27.5], [-1.86, -4.65, 26.28], [-7.64, 1.72, 25.09]], "relaxed_positions_A": [[-5.7, -2.69, 6.9], [-7.61, -1.41, 6.7], [-7.6, -3.96, 6.71], [-7.61, -5.38, 8.55], [-5.7, -4.06, 8.68], [-5.71, -1.32, 8.69], [-5.71, -2.69, 10.57], [-7.61, -1.34, 10.53], [-7.61, -4.04, 10.53], [-7.61, 0.0, 12.43], [-5.7, -4.03, 12.43], [-5.7, -1.34, 12.43], [-5.7, -2.69, 14.34], [-7.61, -1.34, 14.34], [-7.61, -4.03, 14.34], [-7.61, -5.38, 16.24], [-5.7, -4.03, 16.24], [-5.7, -1.34, 16.24], [-5.7, -2.69, 18.14], [-7.61, -1.34, 18.14], [-7.61, -4.03, 18.14], [-7.62, -5.39, 20.11], [-5.8, -4.04, 20.0], [-5.73, -1.3, 20.02], [-5.78, -2.6, 21.83], [-7.66, -1.33, 21.98], [-7.57, -3.99, 22.12], [-8.11, -5.28, 24.14], [-6.06, -4.64, 24.47], [-5.42, -1.56, 23.78], [-5.7, 2.69, 6.9], [-7.61, 3.96, 6.7], [-7.6, 1.42, 6.71], [-7.61, -0.0, 8.55], [-5.7, 1.32, 8.68], [-9.51, -6.7, 8.69], [-5.71, 2.69, 10.57], [-7.61, 4.03, 10.53], [-7.61, 1.34, 10.53], [-7.61, 5.38, 12.43], [-5.7, 1.34, 12.43], [-9.51, -6.72, 12.43], [-5.7, 2.69, 14.34], [-7.61, 4.03, 14.34], [-7.61, 1.34, 14.34], [-7.61, 0.0, 16.24], [-5.7, 1.34, 16.24], [-5.7, 4.03, 16.24], [-5.7, 2.69, 18.14], [-7.61, 4.03, 18.14], [-7.61, 1.34, 18.14], [-7.61, 0.04, 20.05], [-5.74, 1.37, 20.05], [-9.47, -6.73, 20.05], [-5.69, 2.71, 22.02], [-7.59, 4.03, 21.87], [-7.49, 1.32, 22.09], [-7.1, -0.14, 23.88], [-5.29, 1.25, 24.06], [-6.12, 3.96, 24.06], [-1.9, -2.69, 6.9], [-3.81, -1.41, 6.7], [-3.8, -3.96, 6.71], [-3.8, -5.38, 8.55], [-1.9, -4.06, 8.68], [-1.9, -1.32, 8.69], [-1.9, -2.69, 10.57], [-3.8, -1.34, 10.53], [-3.8, -4.04, 10.53], [-3.8, 0.0, 12.43], [-1.9, -4.03, 12.43], [-1.9, -1.34, 12.43], [-1.9, -2.69, 14.34], [-3.8, -1.34, 14.34], [-3.8, -4.03, 14.34], [-3.8, -5.38, 16.24], [-1.9, -4.03, 16.24], [-1.9, -1.34, 16.24], [-1.9, -2.69, 18.14], [-3.8, -1.34, 18.14], [-3.8, -4.03, 18.14], [-3.78, -5.39, 19.95], [-1.86, -4.03, 20.11], [-1.88, -1.36, 20.01], [-1.84, -2.72, 22.03], [-3.72, -1.32, 21.84], [-3.94, -3.87, 21.66], [-4.2, -5.16, 23.37], [-2.43, -3.96, 23.84], [-1.83, -1.4, 23.87], [-5.7, -8.07, 6.9], [-7.61, -6.79, 6.7], [-3.8, 1.42, 6.71], [-3.8, -0.0, 8.55], [-1.9, 1.32, 8.68], [-5.71, -6.7, 8.69], [-5.71, -8.07, 10.57], [-7.61, -6.72, 10.53], [-3.8, 1.34, 10.53], [-7.61, -5.38, 12.43], [-1.9, 1.34, 12.43], [-5.7, -6.72, 12.43], [-5.7, -8.07, 14.34], [-7.61, -6.72, 14.34], [-3.8, 1.34, 14.34], [-3.8, 0.0, 16.24], [-5.7, -9.41, 16.24], [-5.7, -6.72, 16.24], [-5.7, -8.07, 18.14], [-7.61, -6.72, 18.14], [-3.8, 1.34, 18.14], [-3.79, 0.02, 20.01], [-1.93, 1.36, 20.01], [-5.72, -6.72, 20.14], [-5.8, -8.1, 22.0], [-7.71, -6.63, 22.14], [-3.85, 1.37, 21.89], [-3.63, -0.16, 23.79], [-1.95, 1.23, 23.83], [-5.25, -7.04, 23.82], [-9.51, -2.69, 6.9], [-3.81, -6.79, 6.7], [-3.8, -9.34, 6.71], [-0.0, -0.0, 8.55], [-9.51, -4.06, 8.68], [-9.51, -1.32, 8.69], [-9.51, -2.69, 10.57], [-3.8, -6.72, 10.53], [-3.8, -9.41, 10.53], [-3.8, -5.38, 12.43], [-9.51, -4.03, 12.43], [-9.51, -1.34, 12.43], [-9.51, -2.69, 14.34], [-3.8, -6.72, 14.34], [-3.8, -9.41, 14.34], [0.0, 0.0, 16.24], [-9.51, -4.03, 16.24], [-9.51, -1.34, 16.24], [-9.51, -2.69, 18.14], [-3.8, -6.72, 18.14], [-3.8, -9.41, 18.14], [-0.01, -0.0, 20.01], [-9.47, -4.04, 20.08], [-9.45, -1.36, 19.99], [-9.5, -2.71, 21.95], [-3.59, -6.64, 21.84], [-3.88, -9.36, 21.83], [-0.15, 0.04, 23.73], [-9.81, -3.95, 23.8], [-8.88, -0.98, 24.6], [-1.86, -0.19, 44.38], [-3.76, -10.05, 43.16], [-0.92, -2.03, 42.0], [-2.78, 1.65, 42.0], [-5.66, -6.47, 40.79], [-3.75, -10.05, 40.79], [-9.45, -3.77, 39.58], [-3.76, -5.57, 39.55], [-6.6, 4.29, 38.35], [-4.7, -8.25, 38.35], [-7.56, -7.36, 37.13], [-1.85, -0.19, 37.13], [-3.75, -10.05, 35.91], [-5.65, -6.46, 35.91], [-0.9, -1.98, 34.69], [-2.8, 1.6, 34.69], [-5.65, -6.46, 33.47], [-3.75, -10.05, 33.47], [-9.46, -3.77, 32.25], [-3.75, -5.57, 32.25], [-6.61, 4.29, 31.04], [-4.7, -8.26, 31.04], [-7.56, -7.38, 29.83], [-1.87, -0.17, 29.84], [-3.77, -10.03, 28.64], [-5.75, -6.48, 28.62], [-8.53, -5.35, 27.01], [-2.83, -7.44, 27.55], [-5.66, -6.59, 26.22], [-3.68, -5.77, 25.33], [-5.66, -1.98, 44.38], [-3.76, -1.09, 43.16], [-4.72, -3.82, 42.0], [-6.58, -0.15, 42.0], [-5.66, 2.5, 40.79], [-3.75, -1.08, 40.79], [-1.85, -0.19, 39.58], [-7.56, -7.36, 39.55], [-2.8, -2.88, 38.35], [-4.7, 0.71, 38.35], [-7.56, 1.6, 37.13], [-5.65, -1.98, 37.13], [-3.75, -1.09, 35.91], [-5.65, 2.5, 35.91], [-4.7, -3.77, 34.69], [-6.6, -0.19, 34.69], [-5.65, 2.5, 33.47], [-3.75, -1.09, 33.47], [-1.85, -0.19, 32.25], [-7.56, -7.36, 32.25], [-2.8, -2.86, 31.04], [-4.71, 0.72, 31.02], [-7.54, 1.63, 29.79], [-5.69, -1.92, 29.82], [-3.75, -1.11, 28.6], [-5.64, 2.6, 28.57], [-0.87, -1.85, 27.34], [-2.87, 1.48, 27.28], [-5.7, 2.57, 26.14], [-7.55, -7.37, 24.92], [-9.47, -3.78, 44.38], [-7.56, -2.88, 43.16], [-8.53, -5.61, 42.0], [-2.78, -7.32, 42.0], [-1.86, -4.67, 40.79], [-7.55, -2.87, 40.79], [-5.65, -1.98, 39.58], [-7.56, 1.61, 39.55], [-6.6, -4.68, 38.35], [-8.51, -1.08, 38.35], [-3.75, -5.57, 37.13], [-9.46, -3.77, 37.13], [-7.56, -2.88, 35.91], [-1.85, -4.67, 35.91], [-8.51, -5.57, 34.69], [-2.8, -7.36, 34.69], [-1.85, -4.67, 33.47], [-7.56, -2.88, 33.47], [-5.65, -1.98, 32.25], [-7.56, 1.6, 32.25], [-6.6, -4.67, 31.03], [-8.5, -1.09, 31.03], [-3.76, -5.55, 29.8], [-9.38, -3.9, 29.81], [-7.56, -2.85, 28.57], [-1.8, -4.65, 28.62], [-4.69, -3.72, 27.43], [-6.57, -0.23, 27.21], [-1.85, -4.64, 26.21], [-7.65, 1.75, 24.94]], "largest_force_eV_per_A": 0.054}, "notes_on_the_results": {"warnings": ["The crystals have begun to react or mix, and the values include that. These atoms have lost at least half of their shortest bonds to their own crystal, and are bonded to the other: 1 F of CdF₂ (from Cd to La)."]}, "run_times": ["structure search with the learned potential PET-MAD and D3 (240 atoms): 819 s on 16 vCPUs (Intel Xeon).", "r²SCAN+rVV10 potentials and edges of a bulk crystal in our DFT code, 2 runs (3 to 6 atoms): 6 to 8 s each on 16 vCPUs (AMD EPYC).", "HSE06 band edges of a bulk crystal in our DFT code, 2 runs (3 to 6 atoms): 5 to 10 s each on 16 vCPUs (AMD EPYC).", "r²SCAN+rVV10 relaxation of a slab in our DFT code, 3 runs (90 to 240 atoms): 169 to 3,028 s each on 16 vCPUs (AMD EPYC, Intel Xeon).", "r²SCAN+rVV10 single point of a slab in our DFT code, 3 runs (90 to 240 atoms): 97 to 454 s each on 16 vCPUs (Intel Xeon)."]}